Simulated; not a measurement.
{"formula": "Sr4Al3Sn", "space_group": "Pmm2", "property": "orbital make-up of the electronic states", "method": {"name": "r²SCAN, with Löwdin's projections of the states", "program": "our DFT code", "known_error": "In our tests on 61 crystals, our DFT code and VASP agreed within 0.05 eV on a centre and 1 point on a share nine times in ten, but another choice of orbitals often changes a share by 10 to 60% of itself, and typically moves a centre by 0.1 eV, or by 0.3 for an early metal's d and 0.7 for a metal's p."}, "notes": ["Our DFT code projects the states on free atoms' orbitals, made orthogonal by Löwdin's method, and our own script averages over energy, so counts and shares are approximate.", "A shell's centre is the mean energy of the middle 80% of its filled states, over all its element's atoms, and its marks are the means around their 10% and 90% points. Its count includes its share of the bonds, so a formally empty shell has one too.", "Energies are from the Fermi level, and states are counted down to −17 eV. A shell may have gaps between its marks, so its centre is a mean and needn't be a level. Weight in a distant band can pull a mark far out, and the centre too.", "Densities of states are of both spins, and are converged to about 5%, except beside narrow peaks and in dips. Those at the Fermi level are averaged over about 0.1 eV, so beside a steep edge they take in its tail.", "The rest of the states lies in shells that aren't named, such as most elements' outer s, or in no orbital, as between the atoms. Most metals' empty p shells aren't projected on, so their neighbours' counts and shares take in part of that weight.", "The empty d shell of Sr is projected on for the shares, and not for the counts.", "The d shell of Sr is wide enough to take in part of the neighbours' states, so its weight at the Fermi level can be too high.", "These states are calculated without spin–orbit coupling, which would split Sn 5p."], "caution": "The crystal's structure or ground state is in some doubt; see the notes after the results.", "values": {"filled_shells": {"Al 3p": {"electrons_per_atom": 2.9, "centre_eV": -1.42, "lower_mark_eV": -4.4, "upper_mark_eV": -0.3}, "Sn 5s": {"electrons_per_atom": 1.5, "centre_eV": -7.16, "lower_mark_eV": -8.1, "upper_mark_eV": -3.7}, "Sn 5p": {"electrons_per_atom": 3.7, "centre_eV": -1.77, "lower_mark_eV": -4.2, "upper_mark_eV": -0.6}}, "states_at_the_fermi_level_per_eV_per_atom": 0.59, "mean_states_per_eV_per_atom_in_ranges_from_the_fermi_level": {"−1.5 to 0 eV": 0.71, "−0.3 to 0 eV": 0.58, "0 to 0.3 eV": 0.55, "0 to 1.5 eV": 0.58}, "shares_at_the_fermi_level_percent": {"Al 3p": 45, "Sr 4d": 42, "Sn 5p": 5, "the rest": 8}, "states_at_the_fermi_level_per_eV_per_atom_of_its_element": {"Sr 4d": 0.5, "Al 3p": 0.7, "Sn 5s": 0.011, "Sn 5p": 0.23}}, "structure": {"cell": {"a": 4.546, "b": 4.945, "c": 12.115}, "sites": [["Sr", "1a", 0, 0, 0], ["Sr", "1b", 0, 0.5, 0.5014], ["Sr", "1c", 0.5, 0, 0.2842], ["Sr", "1d", 0.5, 0.5, 0.7815], ["Al", "1a", 0, 0, 0.6979], ["Al", "1b", 0, 0.5, 0.2091], ["Al", "1c", 0.5, 0, 0.5862], ["Sn", "1d", 0.5, 0.5, 0.072]], "relaxed_in": "r²SCAN", "starting_structure": "a guess, made by putting other elements into a known structure and scaling its cell"}, "ground_state": {"method": "r²SCAN", "program": "our DFT code", "energy_above_hull_meV_per_atom": 80, "magnetic_order": "ferromagnetic", "kind_of_order_is_decided_in_this_method": false}, "notes_on_the_results": {"notes": ["Within 1.5 eV of the Fermi level the density of states, per eV and atom and averaged over about 0.1 eV, is highest (0.97) at −0.60 eV. It stays above half of that from −1.83 to +0.28 eV, which reaches beyond those 1.5 eV. Within 1.5 eV of the Fermi level it is lowest (0.43) at +0.45 eV.", "The remaining notes are on the crystal's structure and ground state.", "The magnetic order is undecided, since no order with opposed spins was tried. DFT often gives a metal weak moments that the real one lacks, so this one's may not be real."]}, "run_times": {"this_property": ["Our DFT code, r²SCAN single point with density of states, 2 runs (8 atoms, 168 k-points, 1,170-point k-mesh for the density of states, spin-polarised): 78 s to 2.2 min each on 16 vCPUs (AMD EPYC).", "Of these, the runs added for the analysis of the shells (methods run: r²SCAN) used 35 vCPU-minutes.", "Of these, the runs added for the analysis of the Fermi level (methods run: r²SCAN) used 21 vCPU-minutes.", "A calculation may also rest on runs that weren't added for it."]}}